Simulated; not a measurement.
{"material": "Fm-3m Co₂FeGa(111) on P-3m1 Li₂CeN₂(0001)", "family": "metals on semiconductors and insulators", "design": {"substrate": "Li2CeN2", "film": "Co2FeGa", "fit": 1}, "method": "Our DFT code. r²SCAN+rVV10 with PAW at 480 eV and a dipole correction, on two stoichiometric slabs that meet at one interface, in vacuum. A metal's slab is about 12 Å thick, and another's about 18 to 22 Å, or less in the densest crystals. The learned potential PET-MAD, with D3, thins the strained film, relaxes each slab's far face, and searches the placings of a few stored endings. It moves a magnetic metal, and some other magnets, only as a whole, and those thin as a usual metal does. For up to three pairs of endings, DFT then relaxes up to 6 Å on each side of the interface, with the rest of the film rigid, and the same atoms of each slab alone. The values are those of the pair with the highest work of separation less the cost of its two cuts, which is the potential's less what the bare slabs gain in DFT. Band edges are the unstrained bulk crystals' in HSE06, plus spin–orbit shifts from r²SCAN in VASP where an element is as heavy as Cu (in a magnet, only with Se, Br, Te or I). They are lined up by the atoms' potentials in each slab's middle, and followed to the interface along any field there. Where a metal's carriers enter r²SCAN's own bands, they are read just behind the relaxed atoms. The crystals were relaxed once beforehand in VASP's r²SCAN+rVV10, and PET-MAD ranked their faces.", "check_against_measurements": {"summary": "The barriers were compared with published measurements on 249 pairs, whatever face was measured and with a pair's two barriers related by its measured gap, and were 0.45 eV off for electrons and 0.53 for holes (root mean square), with the largest misses on wide gaps. Their differences between two substrates under one metal beat predicting none, though for electrons only narrowly without the gaps of over 5 eV, but those between two metals on one substrate didn't: they were 0.44 eV off against 0.38, though 70% of those measured at 0.2 eV or more had the right sign. The works were compared with those of 62 pairs, mostly from liquid drops on ceramics or glass and then raised by 28% (the median by which the solid metals' calculated surface energies exceed their liquids' measured surface tensions), and were 0.76 J/m² too high on average, most of all on nitrides, SiC and diamond, and their differences were worse than predicting none (1.04 against 0.54 J/m²). The dipole is unchecked. Where two metals' barriers were calculated to differ by 0.65 eV or more, the measured difference was typically a third of that, so a ranking of metals is the calculation's, and may not hold in real contacts. The 25 electron barriers that were calculated at 0.6 eV or less, with 1.5 eV or more for holes, were 0.5 eV too low on average. About a fifth of the library was added after this comparison: most of its magnets, ordered alloys and semimetals, every crystal of over 24 atoms, and those with Pr, Nd or a noble gas. Eleven electron barriers with those metals, seven of them Cr's, were then 0.77 eV off, or 0.43 without Cr on BN, which was 2.2 eV too low. Three more were stopped unfinished.", "properties": {"electron barrier": {"bar": "missed, with an error in a change of substrate of 0.63 eV, against a bar of 0.40 and 1.31 for predicting no change", "least_change_taken_as_resolved": "0.65 eV"}, "hole barrier": {"bar": "missed, with an error in a change of substrate of 0.80 eV, against a bar of 0.40 and 1.71 for predicting no change", "least_change_taken_as_resolved": "0.8 eV"}}, "failed": {"a barrier's change between two metals on one substrate": "an error of 0.44 eV, against a bar of 0.40 and 0.38 for predicting no change", "work of separation": "an error in a change of 1.04 J/m², against a bar of 0.45 and 0.54 for predicting no change"}}, "known_limit": "Against measurements of liquid metals on crystals with a gap, this method's works of separation did worse than predicting no change. They are those of ideal, clean faces, and can be many times the measured ones, above all on diamond, SiC and nitrides.", "no_result": "The electrons did not reach self-consistency.", "run_times": ["structure search with the learned potential PET-MAD and D3 (148 atoms): 192 s on 16 vCPUs (AMD EPYC).", "r²SCAN+rVV10 potentials and edges of a bulk crystal in our DFT code (5 atoms): 5 s on 16 vCPUs (Intel Xeon).", "HSE06 band edges of a bulk crystal in our DFT code (5 atoms): 19 s on 16 vCPUs (AMD EPYC).", "r²SCAN+rVV10 relaxation of a slab in our DFT code, with no result: 4,952 s on 60 vCPUs (AMD EPYC).", "r²SCAN+rVV10 relaxation of a slab in our DFT code, 2 runs (48 atoms): 202 to 474 s each on 16 vCPUs (AMD EPYC, Intel Xeon).", "r²SCAN+rVV10 single point of a slab in our DFT code, 2 runs (48 atoms): 128 to 1,357 s each on 16 vCPUs (Intel Xeon).", "r²SCAN+rVV10 relaxation of a slab in our DFT code (100 atoms): 1,285 s on 16 vCPUs (Intel Xeon).", "r²SCAN+rVV10 single point of a slab in our DFT code (100 atoms): 1,309 s on 16 vCPUs (Intel Xeon).", "r²SCAN+rVV10 relaxation of a slab in our DFT code, 2 runs (148 atoms): 4,150 to 6,835 s each on 60 vCPUs (AMD EPYC)."]}